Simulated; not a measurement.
{"what": "One Ar atom of 35 eV hits amorphous SiO₂ with 4.1 Si–CH₃ per nm², along the normal, as an ion from a plasma would", "aimed_at": "a point 0.1 Å from the middle of the widest gap between the top atoms", "series": "Other records change one of the energy, the projectile, the angle, the aim and the surface.", "method": "Born–Oppenheimer dynamics on r²SCAN forces from plane-wave PAW DFT in VASP, at a cutoff of 400 eV, with the PAW files O_GW_new, Si_GW, H_GW, C_GW_new and Ar_GW, the Γ point, Gaussian smearing of 0.08 eV and no dipole correction. Our script moved the atoms by velocity Verlet, with a varying time step. The slab was relaxed in r²SCAN, to forces of 0.09 eV/Å, and starts at rest, with no thermal or zero-point motion. The Ar arrives as a neutral atom with 35 eV far from the surface, and stands for an ion that has been neutralised on its way in. The atoms at the slab's back are on weak springs, with friction and a mass of at least 16 daltons, so that they take up the shock as a deep solid would. Atoms over 6.8 Å to the side of the first contact have a weaker friction, which takes up what would have spread sideways, unless the projectile has touched them or they're off their sites. Spin-polarised states are tried as atoms come loose. They're also tried every 70 steps while a bond is broken. From 258 fs on, up to 32 more trials come every four steps while a recoil of B, C, N, O, S, Se, Mo or W that has been torn from its bonds has no moment, or has come back with a high spin (when a lower one is tried), and up to 20 of them every ten steps while a bond is broken and there's no spin. A torn recoil counts as loose. If a trial's state is lower, and the atom or group that gains the moment is loose, that gets the difference back as motion, having been pulled back by too high a state. Otherwise the difference is lost. Whatever comes clear of the slab is taken out of the cell, and its energy is corrected for the rest of its way by calculating it and the slab apart. The run ends 60 fs after the last atom had 1 eV or was on its way out, or at a limit of time or steps. It goes on for up to 510 fs after the hardest collision while a halogen, or a projectile heavier than He, is driven in and most of the energy is potential, since it may then rebound. This one reached its limit at 579 fs, and was continued while something was on its way out, for up to half as long again. If a bond has changed, an atom other than H is over 2 Å from its place, or the slab has gained or lost an atom, it's then relaxed with its back held, which is a sudden quench.", "surface": "The slab was cut from a glass that the learned potential PET-MAD-S 1.6 quenched from the melt, and that r²SCAN+rVV10 relaxed to zero stress. Its lower part is held, and the cut bonds there are capped with H or OH. That potential chose which silanols to condense, and annealed the top, and r²SCAN+rVV10 then chose among several forms. CH₃ took the place of every silanol's OH, and one Si bears two. This is one patch of 1.5 nm² of one glass, whose sites differ from each other and from other patches'. It has strained small rings, and hollows about 5 Å deep. Its CH₃ are crowded, so taking one off can also release strain. For this impact it was repeated sideways, to 2 times the area. The cell is Si₅₈C₁₂O₁₀₈H₄₈, over 290 Å², and 11.3 Å thick. Here only 38 atoms count as its back, and the rest are free.", "known_errors": "This is one trajectory, and no yield or mean. The first collision changes smoothly with the aim and the energy, but what leaves and what damage stays can change wholly with a shift of a few tenths of an Å, as a real surface's vibrations would bring. The surface is undamaged, where one under a plasma is soon disordered. The electrons stay in their ground state, so an ion's neutralisation energy and any heating of the electrons are left out. Along the part of its path that lies no more than 1 Å outside the slab, Lindhard and Scharff's formula puts the projectile's loss to them at 3.4 eV (10% of its energy), which is only a rough guide for so slow an atom, and ignores the slab's gap, which should lessen it. The usual cells' sizes and frictions were tested with the learned potential NEP89 and a ZBL repulsion, on 780 impacts of Ar at 25 to 75 eV on 13 surfaces, against cells of about 800 to 1,500 atoms, which for the amorphous ones were wider but no deeper. The projectile's fate was the same in 97%, and the energy that it kept differed by a mean 0.4% of the impact's. Where either cell lost an atom off its top, both lost as many in about 70%. The counts of broken bonds differed by 28% of their mean. This sort of impact hasn't been checked against measurements.", "doubts": ["Some of these results are doubtful; see the notes after them."], "depths": "Depths count down from the host's top, which is the highest atom of its own elements in the slab at rest, outside any loose molecule, and are negative above that. Bonds are judged by distance.", "first_atoms_near_the_line_of_flight_in_r²SCAN": [{"atom": "O", "depth_Å": 1.67, "off_the_line_by_Å": 1.83, "bonded_to": "2 Si", "its_shortest_bond_Å": 1.64, "Bader_charge_e": -1.62}, {"atom": "O", "depth_Å": 2.49, "off_the_line_by_Å": 1.53, "bonded_to": "2 Si", "its_shortest_bond_Å": 1.62, "Bader_charge_e": -1.63}, {"atom": "Si", "depth_Å": 3.47, "off_the_line_by_Å": 1.34, "bonded_to": "4 O", "its_shortest_bond_Å": 1.62, "Bader_charge_e": 3.23}, {"atom": "O", "depth_Å": 3.9, "off_the_line_by_Å": 0.72, "bonded_to": "2 Si", "its_shortest_bond_Å": 1.63, "Bader_charge_e": -1.62}], "outcome_in_r²SCAN": "The Ar is reflected, and keeps 1.04 eV (3.0% of its energy). Nothing else leaves within 672 fs. No bond is left broken or new.", "the_trajectory_in_r²SCAN": {"fs": 672, "steps": 462, "the_projectile's_greatest_depth_Å": 3.37, "its_closest_approaches_Å": {"C": 2.98, "H": 2.12, "O": 1.64, "Si": 1.67}, "what_came_clear": [{"what": "Ar", "through": "the top", "clear_after_fs": 672, "kinetic_energy_far_away_eV": 1.04, "degrees_from_the_normal": 21, "turned_by_degrees": 159, "cost_of_the_rest_of_its_way_when_taken_out_eV": 0.01}], "greatest_kinetic_energy_of_one_of_the_slab's_atoms_eV": {"O": {"in_the_trajectory": 10.0, "from_a_head-on_collision_of_two_free_atoms": 28.59}, "Si": {"in_the_trajectory": 2.07, "from_a_head-on_collision_of_two_free_atoms": 33.94}, "C": {"in_the_trajectory": 0.44, "from_a_head-on_collision_of_two_free_atoms": 24.88}, "H": {"in_the_trajectory": 0.26, "from_a_head-on_collision_of_two_free_atoms": 3.36, "note": "This leaves out the H atoms at the slab's back, which were given a mass of 16 daltons."}}, "where_the_energy_is_at_the_end_eV": {"the_motion_of_all_that_left": 1.04, "the_motion_of_all_that_stayed": 5.55, "potential_energy": 4.35, "taken_up_by_friction": 25.68, "lost_by_the_total's_error": -1.62}, "some_steps": {"columns": ["fs", "the projectile's depth, Å", "its kinetic energy, eV", "its nearest atom, Å", "the slab's kinetic energy, eV", "the potential energy, eV"], "rows": [[1.0, -1.79, 35.03, "O 3.34", 0.0, -0.03], [6.0, -1.15, 34.96, "O 2.93", 0.0, 0.03], [11.0, -0.5, 34.63, "O 2.62", 0.01, 0.33], [16.0, 0.15, 33.71, "O 2.39", 0.03, 1.21], [21.1, 0.79, 31.62, "O 2.09", 0.2, 3.13], [26.3, 1.41, 28.12, "O 1.98", 0.97, 5.86], [31.8, 2.01, 23.25, "Si 1.94", 3.07, 8.59], [37.8, 2.53, 11.67, "O 1.64", 7.79, 15.5], [135.5, 3.19, 3.49, "O 2.46", 11.8, 16.25], [299.0, 2.37, 1.73, "O 2.63", 11.54, 10.91], [456.5, 1.66, 1.28, "H 2.71", 7.64, 8.57], [665.0, -2.96, 1.05, "H 3.36", 5.63, 4.45]]}}, "the_hardest_collision": {"about": "The step with the greatest force on the projectile, before anything had left. Its potential energy counts from the slab at rest and the projectile far away, and is a single point in each method on r²SCAN's structures.", "fs": 37.8, "depth_Å": 2.53, "nearest_atom": "O", "distance_Å": 1.64, "r²SCAN_force_eV_per_Å": 33.7, "the_projectile's_kinetic_energy_eV": 11.67, "potential_energy_eV": {"r²SCAN": 15.5, "r²SCAN+rVV10": 15.31, "PBEsol": 14.81, "RPBE": 16.31}, "the_methods'_spread": "1.50 eV, which is 4% of the impact's energy", "potential_energy_in_tests_eV": {"r²SCAN with a cutoff of 600 eV": 15.4}}, "starting_structure": {"about": "36 atoms at and beneath the first contact, relaxed in r²SCAN. All places are in Cartesian Å, with x and y from the aim, and z from the host's top. The line of flight crosses x = y = 0 at z = -0.43.", "cell": [[11.864, 12.041, 0.0], [-12.232, 12.041, 0.0], [0.0, 0.0, 25.3]], "r²SCAN_gap_on_these_k-points_eV": 6.16, "atoms": ["H 3.65 -1.68 1.36", "H -2.78 -1.99 1.06", "C -3.80 -2.29 0.78", "H 3.58 2.44 0.73", "H -3.76 -3.32 0.40", "C 3.40 -1.54 0.30", "H 3.03 -0.52 0.18", "H 2.58 -2.22 0.05", "O -3.61 0.33 0.00", "C 3.59 2.44 -0.37", "O 0.84 3.01 -0.43", "Si -4.43 -1.04 -0.43", "O -1.46 1.90 -0.53", "H 4.59 2.70 -0.72", "H 3.38 1.42 -0.72", "Si 4.86 -1.83 -0.80", "Si 2.27 3.53 -1.00", "Si -2.54 0.86 -1.09", "Si -0.33 2.62 -1.45", "O -1.76 -0.47 -1.67", "O -4.06 -1.43 -2.02", "O -0.89 3.97 -2.19", "O -3.41 1.65 -2.21", "O 4.34 -1.74 -2.36", "O 0.24 1.51 -2.49", "O 2.16 3.53 -2.67", "Si -2.57 -1.48 -2.69", "O -2.07 -3.04 -2.81", "O 2.62 0.18 -2.86", "Si 3.94 -0.63 -3.44", "Si 1.18 0.64 -3.47", "O 0.29 -0.66 -3.90", "O -2.39 -0.79 -4.17", "O 1.50 1.49 -4.82", "Si -0.97 -0.59 -4.95", "O -0.84 0.80 -5.80"]}, "notes_on_the_results": {"doubts": ["The total energy rose by up to 1.62 eV (5% of the impact's energy).", "The run reached its limit of steps at 579 fs, and was stopped at 672, so more might yet have happened."]}, "run_times": ["r²SCAN relaxation in VASP, 2 runs (226 atoms): 3,784 to 5,189 s each on 32 vCPUs (AMD EPYC).", "single points of a free atom or molecule in VASP, in several spin states (r²SCAN), 2 runs (1 atoms): 32 to 34 s each on 16 vCPUs (AMD EPYC, Intel Xeon).", "a leg of a r²SCAN trajectory in VASP, 10 runs (227 atoms): 2,899 to 7,564 s each on 32 vCPUs (AMD EPYC, Intel Xeon).", "single points in VASP (r²SCAN, r²SCAN+rVV10, PBEsol, RPBE), 2 runs (226 to 227 atoms): 703 to 1,049 s each on 32 vCPUs (AMD EPYC, Intel Xeon).", "single points of a free atom or molecule in VASP, in several spin states (r²SCAN, r²SCAN+rVV10, PBEsol, RPBE) (1 atoms): 54 s on 16 vCPUs (AMD EPYC).", "r²SCAN single point in VASP, with Bader's charges by critic2 (226 atoms): 591 s on 32 vCPUs (Intel Xeon).", "single point in VASP (r²SCAN), 2 runs (226 to 227 atoms): 560 to 762 s each on 32 vCPUs (AMD EPYC, Intel Xeon)."]}